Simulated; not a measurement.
{"material": "P-31m Ta₂N(10-10) on Pbcn BiVO₄(010)", "family": "metals on semiconductors and insulators", "design": {"substrate": "BiVO4 Pbcn", "film": "Ta2N", "fit": 1}, "method": "One abrupt interface between two stoichiometric slabs in vacuum, at 0 K, with the film strained to the substrate. Indices are on the axes of each space group's standard setting. Each crystal was relaxed beforehand in r²SCAN+rVV10 in VASP. The learned potential PET-MAD ranked its faces and endings, and with D3 chose the arrangement, and but for magnetic metals and some other magnets set the film's thinning and inner displacements and each slab's far face, which DFT holds as they are. r²SCAN+rVV10 in our DFT code (PAW, 480 eV, dipole correction) relaxed up to 6 Å on each side of the interface, and the same atoms of each slab alone, for up to three pairs of endings. The values are those of the pair with the highest work of separation less the cost of its two cuts, which is the potential's less what the bare slabs gain in DFT. Band edges are those of the unstrained bulk crystals in HSE06, plus any spin–orbit shift, lined up by the atoms' potentials in each slab's middle, and followed to the interface along any field there. The spin–orbit shifts of BiVO₄ are HSE06's own, on that build. They're how far the whole zone's edges move, against the mean potential, when the coupling is turned on.", "check_against_measurements": {"summary": "The barriers were compared with published measurements on 249 pairs, whatever face was measured and with a pair's two barriers related by its measured gap, and were 0.45 eV off for electrons and 0.53 for holes (root mean square), with the largest misses on wide gaps. Their differences between two substrates under one metal beat predicting none, though for electrons only narrowly without the gaps of over 5 eV, but those between two metals on one substrate didn't: they were 0.44 eV off against 0.38, though 70% of those measured at 0.2 eV or more had the right sign. The works were compared with those of 62 pairs, mostly from liquid drops on ceramics or glass and then raised by 28% (the median by which the solid metals' calculated surface energies exceed their liquids' measured surface tensions), and were 0.76 J/m² too high on average, most of all on nitrides, SiC and diamond, and their differences were worse than predicting none (1.04 against 0.54 J/m²). The dipole is unchecked. Where two metals' barriers were calculated to differ by 0.65 eV or more, the measured difference was typically a third of that, so a ranking of metals is the calculation's, and may not hold in real contacts. The 25 electron barriers that were calculated at 0.6 eV or less, with 1.5 eV or more for holes, were 0.5 eV too low on average. About a fifth of the library was added after this comparison: most of its magnets, ordered alloys and semimetals, every crystal of over 24 atoms, and those with Pr, Nd or a noble gas. Eleven electron barriers with those metals, seven of them Cr's, were then 0.77 eV off, or 0.43 without Cr on BN, which was 2.2 eV too low. Three more were stopped unfinished.", "properties": {"electron barrier": {"bar": "missed, with an error in a change of substrate of 0.63 eV, against a bar of 0.40 and 1.31 for predicting no change", "least_change_taken_as_resolved": "0.65 eV"}, "hole barrier": {"bar": "missed, with an error in a change of substrate of 0.80 eV, against a bar of 0.40 and 1.71 for predicting no change", "least_change_taken_as_resolved": "0.8 eV"}}, "failed": {"a barrier's change between two metals on one substrate": "an error of 0.44 eV, against a bar of 0.40 and 0.38 for predicting no change", "work of separation": "an error in a change of 1.04 J/m², against a bar of 0.45 and 0.54 for predicting no change"}}, "known_limit": "Against measurements of liquid metals on crystals with a gap, this method's works of separation did worse than predicting no change. They are those of ideal, clean faces, and can be many times the measured ones, above all on diamond, SiC and nitrides.", "warnings": ["Nothing tests how far the two crystals would react in time, or whether this interface could be grown. Other faces, endings or oxygen contents can give very different values."], "caution": "Some of these results are doubtful; see the notes after them.", "substrate": {"formula": "BiVO4", "space_group": "Pbcn", "lattice_lengths_A": [5.014, 11.925, 5.257], "face": "(010)", "cells_in_the_ending": 1, "outer_planes_before_relaxing": "O₂, BiV at 1.0 Å, O₂ at 1.9 Å, O₂ at 2.7 Å", "on_the_relaxed_bare_face": "each element's outermost atom lies at a depth of 0.0 Å for O, 1.0 Å for V and 1.0 Å for Bi", "hse06_gap_eV": 3.38, "r2scan_rvv10_gap_without_spin_orbit_coupling_eV": 2.7, "spin_orbit_coupling_included": true, "bare_ionisation_energy_eV": 8.1, "bare_electron_affinity_eV": 4.71}, "film": {"formula": "Ta2N", "space_group": "P-31m", "lattice_lengths_A": [5.279, 5.279, 4.923], "face": "(10-10)", "cells_in_the_ending": 1, "outer_planes_before_relaxing": "Ta₂N, Ta₂N at 1.5 Å", "on_the_relaxed_bare_face": "each element's outermost atom lies at a depth of 0.0 Å for N and 0.1 Å for Ta", "note": "The lattice lengths are the unstrained crystal's, and the bare levels the strained film's.", "bare_work_function_eV": 4.27}, "fit": "1 cell of Ta₂N(10-10) on 1 of BiVO₄(010), with [0001] along [100], in 26.4 Å² and 75 atoms; the film is strained by +1.8% and −0.4% in the plane and −0.8% along its normal", "values": {"electron_barrier_eV": 0.28, "hole_barrier_eV": 3.1, "work_of_separation_J_per_m2": 2.68, "shortest_distance_across_A": 2.06, "interface_dipole_eV": -0.72}, "standard_errors": {}, "definitions": {"electron_barrier_eV": "The substrate's conduction edge less the Fermi level.", "hole_barrier_eV": "The Fermi level less the substrate's valence edge.", "work_of_separation_J_per_m2": "The energy to part the interface into two relaxed slabs, with the film still strained.", "shortest_distance_across_A": "The shortest distance between an atom of the substrate and one of the film.", "interface_dipole_eV": "How far joining raises the film's levels against the substrate's, from where a common vacuum level puts them."}, "search": ["the learned potential PET-MAD, with D3's dispersion, relaxed 32 placings, and has a work of separation of 2.78 J/m² for this one", "BiVO₄ ends, before relaxing and in one cell of its face, in O₂, BiV at 1.0 Å, O₂ at 1.9 Å, O₂ at 2.7 Å", "Ta₂N ends, before relaxing and in one cell of its face, in Ta₂N, Ta₂N at 1.5 Å"], "other_endings": [], "bonding": "shortest distance across 2.06 Å (Ta–O, the film's atom first); contacts within 1.17 times their covalent radii and 0.7 Å of both atoms' shortest: Ta–O 15.2 per nm² at 2.06–2.28 Å, Ta–Bi 3.8 per nm² at 3.59 Å", "structure": {"cell_A": [[5.014, 0.0, 0.0], [0.0, 5.257, 0.0], [0.0, 0.0, 50.4]], "symbols": "O O Bi V O O O O V Bi O O O O Bi V O O O O V Bi O O O O Bi V O O O O V Bi O O O O Bi V O O O O V Bi O O Ta Ta N Ta Ta N Ta Ta N Ta Ta N Ta Ta N Ta Ta N Ta Ta N Ta Ta N Ta Ta N", "substrate_atoms": 48, "positions_from_the_learned_potential_A": [[3.27, 0.2, 7.21], [1.74, 2.43, 7.22], [0.0, 3.94, 8.19], [2.51, 1.31, 8.17], [3.79, 2.21, 9.08], [1.23, 0.42, 9.09], [1.2, 3.08, 9.93], [3.82, 4.8, 9.93], [2.51, 3.94, 10.77], [5.01, 1.32, 10.88], [1.79, 5.05, 11.8], [3.22, 2.84, 11.8], [0.74, 2.41, 13.16], [4.28, 0.21, 13.16], [2.51, 3.94, 14.05], [0.0, 1.31, 14.21], [1.28, 0.44, 15.06], [3.74, 2.19, 15.06], [3.74, 4.82, 15.87], [1.28, 3.07, 15.87], [0.0, 3.94, 16.73], [2.51, 1.31, 16.88], [4.28, 2.84, 17.77], [0.74, 5.04, 17.77], [3.24, 0.21, 19.12], [1.77, 2.41, 19.12], [0.0, 3.94, 20.02], [2.51, 1.31, 20.17], [3.79, 2.19, 21.02], [1.23, 0.44, 21.02], [1.23, 3.07, 21.83], [3.79, 4.82, 21.83], [2.51, 3.94, 22.69], [0.0, 1.31, 22.84], [1.77, 5.04, 23.74], [3.24, 2.84, 23.74], [0.71, 2.56, 25.15], [4.25, 0.44, 25.17], [2.47, 3.86, 25.87], [0.11, 1.37, 26.23], [1.51, 0.41, 26.75], [3.96, 2.27, 27.39], [4.09, 4.94, 27.65], [1.35, 2.88, 27.73], [4.88, 3.68, 28.45], [2.55, 1.13, 28.81], [3.77, 3.65, 29.97], [1.11, 4.51, 29.66], [4.97, 0.02, 43.04], [2.05, 3.42, 43.05], [1.0, 1.72, 43.19], [2.28, 0.82, 41.68], [4.73, 2.62, 41.68], [3.51, 4.35, 41.77], [2.27, 3.49, 40.17], [4.75, 5.2, 40.17], [1.0, 1.72, 40.17], [4.75, 2.59, 38.65], [2.26, 0.86, 38.65], [1.0, 4.35, 38.65], [2.27, 3.47, 37.14], [4.74, 5.23, 37.14], [3.51, 1.72, 37.14], [2.27, 0.85, 35.62], [4.75, 2.59, 35.64], [1.0, 4.35, 35.64], [4.74, 5.21, 34.12], [2.27, 3.48, 34.12], [1.0, 1.72, 34.11], [2.28, 0.86, 32.58], [4.73, 2.55, 32.62], [3.54, 4.33, 32.57], [2.14, 3.48, 31.17], [4.85, 5.24, 31.12], [0.95, 1.74, 31.1]], "relaxed_positions_A": [[3.27, 0.2, 7.21], [1.74, 2.43, 7.22], [0.0, 3.94, 8.19], [2.51, 1.31, 8.17], [3.79, 2.21, 9.08], [1.23, 0.42, 9.09], [1.2, 3.08, 9.93], [3.82, 4.8, 9.93], [2.51, 3.94, 10.77], [5.01, 1.32, 10.88], [1.79, 5.05, 11.8], [3.22, 2.84, 11.8], [0.74, 2.41, 13.16], [4.28, 0.21, 13.16], [2.51, 3.94, 14.05], [0.0, 1.31, 14.21], [1.28, 0.44, 15.06], [3.74, 2.19, 15.06], [3.74, 4.82, 15.87], [1.28, 3.07, 15.87], [0.0, 3.94, 16.73], [2.51, 1.31, 16.88], [4.28, 2.84, 17.77], [0.74, 5.04, 17.77], [3.24, 0.21, 19.12], [1.77, 2.41, 19.12], [0.0, 3.94, 20.02], [2.51, 1.31, 20.17], [3.79, 2.19, 21.02], [1.23, 0.44, 21.02], [1.23, 3.07, 21.83], [3.79, 4.82, 21.83], [2.51, 3.94, 22.69], [0.0, 1.31, 22.84], [1.77, 5.04, 23.74], [3.24, 2.84, 23.74], [0.68, 2.66, 25.03], [4.24, 0.57, 25.34], [2.51, 4.08, 25.89], [0.23, 1.56, 26.26], [1.59, 0.6, 26.66], [4.23, 1.98, 27.82], [3.84, 4.6, 27.74], [1.23, 3.19, 27.46], [4.92, 3.55, 28.58], [2.96, 0.78, 29.25], [3.83, 3.11, 30.19], [1.19, 4.06, 29.84], [5.0, -0.39, 43.25], [2.07, 3.02, 43.25], [1.03, 1.32, 43.39], [2.31, 0.42, 41.89], [4.76, 2.21, 41.88], [3.54, 3.94, 41.97], [2.29, 3.09, 40.38], [4.77, 4.8, 40.38], [1.03, 1.32, 40.38], [4.78, 2.18, 38.85], [2.29, 0.45, 38.86], [1.03, 3.95, 38.86], [2.3, 3.07, 37.35], [4.76, 4.82, 37.35], [3.54, 1.32, 37.35], [2.3, 0.44, 35.82], [4.77, 2.19, 35.83], [1.02, 3.95, 35.83], [4.78, 4.81, 34.3], [2.31, 3.07, 34.32], [1.02, 1.33, 34.31], [2.33, 0.47, 32.77], [4.78, 2.18, 32.79], [3.57, 3.95, 32.76], [2.16, 3.13, 31.4], [4.88, 4.83, 31.25], [1.03, 1.35, 31.34]], "largest_force_eV_per_A": 0.03}, "notes_on_the_results": {"warnings": ["The comparison with measurements had no search of the whole zone, and took every spin–orbit shift from r²SCAN, so it doesn't test how the edges of BiVO₄ are found here."]}, "run_times": ["structure search with the learned potential PET-MAD and D3 (75 atoms): 201 s on 16 vCPUs (AMD EPYC).", "r²SCAN+rVV10 potentials and edges of a bulk crystal in our DFT code (24 atoms): 9 s on 16 vCPUs (AMD EPYC).", "HSE06 band edges of a bulk crystal in our DFT code (24 atoms): 12 s on 60 vCPUs (AMD EPYC).", "r²SCAN+rVV10 relaxation of a slab in our DFT code, 3 runs (27 to 75 atoms): 45 to 1,136 s each on 16 vCPUs (Intel Xeon).", "r²SCAN+rVV10 single point of a slab in our DFT code, 3 runs (27 to 75 atoms): 33 to 144 s each on 16 vCPUs (Intel Xeon).", "HSE06 band edges of BiVO₄, at listed points and over the zone, in our DFT code (24 atoms): 27 s on 16 vCPUs (AMD EPYC).", "HSE06 band edges of BiVO₄ over the zone, without and with spin–orbit coupling, each started from r²SCAN, in our DFT code (24 atoms): 334 s on 16 vCPUs (Intel Xeon)."]}